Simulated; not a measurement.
{"material": "Cmcm Y₃Ge₄(001) on Fm-3m GeTe(100)", "family": "metals on semiconductors and insulators", "design": {"substrate": "GeTe Fm-3m", "film": "Y3Ge4", "fit": 1}, "method": "One abrupt interface between two stoichiometric slabs in vacuum, at 0 K, with the film strained to the substrate. Indices are on the axes of each space group's standard setting. Each crystal was relaxed beforehand in r²SCAN+rVV10 in VASP. The learned potential PET-MAD ranked its faces and endings, and with D3 chose the arrangement, and but for magnetic metals and some other magnets set the film's thinning and inner displacements and each slab's far face, which DFT holds as they are. r²SCAN+rVV10 in our DFT code (PAW, 480 eV, dipole correction) relaxed up to 6 Å on each side of the interface, and the same atoms of each slab alone, for up to three pairs of endings. The values are those of the pair with the highest work of separation less the cost of its two cuts, which is the potential's less what the bare slabs gain in DFT. Band edges are those of the unstrained bulk crystals in HSE06, plus any spin–orbit shift from r²SCAN in VASP, lined up by the atoms' potentials in each slab's middle, and followed to the interface along any field there.", "check_against_measurements": {"summary": "The barriers were compared with published measurements on 249 pairs, whatever face was measured and with a pair's two barriers related by its measured gap, and were 0.45 eV off for electrons and 0.53 for holes (root mean square), with the largest misses on wide gaps. Their differences between two substrates under one metal beat predicting none, though for electrons only narrowly without the gaps of over 5 eV, but those between two metals on one substrate didn't: they were 0.44 eV off against 0.38, though 70% of those measured at 0.2 eV or more had the right sign. The works were compared with those of 62 pairs, mostly from liquid drops on ceramics or glass and then raised by 28% (the median by which the solid metals' calculated surface energies exceed their liquids' measured surface tensions), and were 0.76 J/m² too high on average, most of all on nitrides, SiC and diamond, and their differences were worse than predicting none (1.04 against 0.54 J/m²). The dipole is unchecked. Where two metals' barriers were calculated to differ by 0.65 eV or more, the measured difference was typically a third of that, so a ranking of metals is the calculation's, and may not hold in real contacts. The 25 electron barriers that were calculated at 0.6 eV or less, with 1.5 eV or more for holes, were 0.5 eV too low on average. About a fifth of the library was added after this comparison: most of its magnets, ordered alloys and semimetals, every crystal of over 24 atoms, and those with Pr, Nd or a noble gas. Eleven electron barriers with those metals, seven of them Cr's, were then 0.77 eV off, or 0.43 without Cr on BN, which was 2.2 eV too low. Three more were stopped unfinished.", "properties": {"electron barrier": {"bar": "missed, with an error in a change of substrate of 0.63 eV, against a bar of 0.40 and 1.31 for predicting no change", "least_change_taken_as_resolved": "0.65 eV"}, "hole barrier": {"bar": "missed, with an error in a change of substrate of 0.80 eV, against a bar of 0.40 and 1.71 for predicting no change", "least_change_taken_as_resolved": "0.8 eV"}}, "failed": {"a barrier's change between two metals on one substrate": "an error of 0.44 eV, against a bar of 0.40 and 0.38 for predicting no change", "work of separation": "an error in a change of 1.04 J/m², against a bar of 0.45 and 0.54 for predicting no change"}}, "known_limit": "Against measurements of liquid metals on crystals with a gap, this method's works of separation did worse than predicting no change. They are those of ideal, clean faces, and can be many times the measured ones, above all on diamond, SiC and nitrides. Our DFT code often warns that a k-mesh, which is shifted off Γ, lacks the crystal's symmetry. For 107 bulk crystals with that warning, the HSE06 gaps were within 0.1 eV of VASP's. Its effect on the slabs is untested.", "warnings": ["Spin–orbit coupling may close or invert GeTe's gap, which these edges don't allow for, so they may be out by a few tenths of an eV.", "Nothing tests how far the two crystals would react in time, or whether this interface could be grown. Other faces, endings or oxygen contents can give very different values."], "caution": "Some of these results are doubtful; see the notes after them.", "substrate": {"formula": "GeTe", "space_group": "Fm-3m", "lattice_lengths_A": [5.945, 5.945, 5.945], "face": "(100)", "cells_in_the_ending": 1, "outer_planes_before_relaxing": "GeTe, GeTe at 3.0 Å", "on_the_relaxed_bare_face": "each element's outermost atom lies at a depth of 0.0 Å for Te and 0.2 Å for Ge", "hse06_gap_eV": 0.28, "r2scan_rvv10_gap_without_spin_orbit_coupling_eV": 0.12, "spin_orbit_coupling_included": true, "bare_ionisation_energy_eV": 4.29, "bare_electron_affinity_eV": 4.01}, "film": {"formula": "Y3Ge4", "space_group": "Cmcm", "lattice_lengths_A": [4.066, 10.633, 14.208], "face": "(001)", "cells_in_the_ending": 1, "outer_planes_before_relaxing": "YGe, YGe at 2.2 Å", "on_the_relaxed_bare_face": "each element's outermost atom lies at a depth of 0.0 Å for Ge and 0.0 Å for Y", "note": "The lattice lengths are the unstrained crystal's, and the bare levels the strained film's.", "bare_work_function_eV": 3.08}, "fit": "4 cells of Y₃Ge₄(001) on 5 of GeTe(100), with [100] along [011], in 88.3 Å² and 136 atoms; the film is strained by +3.4% and −1.2% in the plane and −0.5% along its normal", "values": {"electron_barrier_eV": 0.26, "hole_barrier_eV": 0.02, "work_of_separation_J_per_m2": 1.23, "shortest_distance_across_A": 2.6, "interface_dipole_eV": -1.19}, "standard_errors": {"electron_barrier_eV": 0.2, "hole_barrier_eV": 0.2, "interface_dipole_eV": 0.2}, "definitions": {"electron_barrier_eV": "The substrate's conduction edge less the Fermi level.", "hole_barrier_eV": "The Fermi level less the substrate's valence edge.", "work_of_separation_J_per_m2": "The energy to part the interface into two relaxed slabs, with the film still strained.", "shortest_distance_across_A": "The shortest distance between an atom of the substrate and one of the film.", "interface_dipole_eV": "How far joining raises the film's levels against the substrate's, from where a common vacuum level puts them.", "standard_errors": "Rough allowances for tied endings, a field in a slab, charge in r²SCAN's bands or a semimetal's gap on the k-mesh. They aren't statistical, and leave out the method's own error."}, "search": ["the learned potential PET-MAD, with D3's dispersion, relaxed 30 placings of 3 pairs of endings, and has a work of separation of 1.30 J/m² for this one", "GeTe ends, before relaxing and in one cell of its face, in GeTe, GeTe at 3.0 Å", "Y₃Ge₄ ends, before relaxing and in one cell of its face, in YGe, YGe at 2.2 Å"], "other_endings": ["in the same DFT with Y₃Ge₄ ending in YGe, Ge at 1.5 Å, YGe at 3.0 Å, which ranks 0.25 J/m² behind: electron barrier 0.32 eV, hole barrier −0.03 eV, dipole −0.25 eV and work of separation 1.06 J/m², with a bare work function of 4.07 eV for Y₃Ge₄ and Ge–Ge nearest across (its joined cell's furthest atom, of Ge, moved 0.86 Å; less sure, for charge in r²SCAN's own bands and a negative barrier)", "in the same DFT with Y₃Ge₄ ending in Ge, YGe at 1.5 Å, which ranks 0.44 J/m² behind: electron barrier 0.29 eV, hole barrier 0.00 eV, dipole +0.16 eV and work of separation 0.75 J/m², with a bare work function of 4.45 eV for Y₃Ge₄ and Ge–Ge nearest across (its joined cell's furthest atom, of Ge, moved 1.48 Å; less sure, for charge in r²SCAN's own bands, a negative barrier, a rearranged joined cell and the start of a reaction or of mixing)"], "bonding": "shortest distance across 2.60 Å (Ge–Ge, the film's atom first); contacts within 1.17 times their covalent radii and 0.7 Å of both atoms' shortest: Ge–Ge 3.4 per nm² at 2.60–2.62 Å, Y–Ge 9.1 per nm² at 2.91–3.34 Å, Y–Te 7.9 per nm² at 2.96–3.31 Å", "structure": {"cell_A": [[4.204, 0.0, 0.0], [0.0, 21.018, 0.0], [0.0, 0.0, 50.4]], "symbols": "Ge Te Ge Te Ge Te Ge Te Ge Te Ge Te Ge Te Ge Te Ge Te Ge Te Ge Te Ge Te Ge Te Ge Te Ge Te Ge Te Ge Te Ge Te Ge Te Ge Te Ge Te Ge Te Ge Te Ge Te Ge Te Ge Te Ge Te Ge Te Ge Te Ge Te Ge Te Ge Te Ge Te Ge Te Ge Te Ge Te Ge Te Ge Te Ge Te Ge Te Ge Y Ge Y Ge Ge Y Ge Y Ge Y Ge Ge Y Ge Y Ge Y Ge Ge Y Ge Y Ge Y Ge Ge Y Ge Y Ge Y Ge Ge Y Ge Y Ge Y Ge Ge Y Ge Y Ge Y Ge Ge Y Ge Y Ge Y Ge Ge Y", "substrate_atoms": 80, "positions_from_the_learned_potential_A": [[2.1, 2.27, 7.36], [0.0, 20.9, 7.19], [4.2, 0.09, 10.02], [2.1, 2.0, 10.14], [2.1, 2.1, 13.17], [0.0, 0.0, 13.17], [0.0, 0.0, 16.14], [2.1, 2.1, 16.14], [2.1, 2.1, 19.11], [0.0, 0.0, 19.11], [0.0, 0.0, 22.08], [2.1, 2.1, 22.08], [1.95, 2.18, 25.04], [0.05, 20.98, 25.09], [0.09, 20.89, 27.86], [2.09, 1.84, 28.11], [2.1, 6.47, 7.36], [0.0, 4.08, 7.19], [4.2, 4.3, 10.02], [2.1, 6.2, 10.14], [2.1, 6.31, 13.17], [0.0, 4.2, 13.17], [0.0, 4.2, 16.14], [2.1, 6.31, 16.14], [2.1, 6.31, 19.11], [0.0, 4.2, 19.11], [0.0, 4.2, 22.08], [2.1, 6.31, 22.08], [1.9, 6.29, 25.0], [0.02, 4.19, 25.04], [4.14, 4.2, 29.81], [2.06, 6.3, 27.94], [2.1, 10.68, 7.36], [0.0, 8.29, 7.19], [4.2, 8.5, 10.02], [2.1, 10.41, 10.14], [2.1, 10.51, 13.17], [0.0, 8.41, 13.17], [0.0, 8.41, 16.14], [2.1, 10.51, 16.14], [2.1, 10.51, 19.11], [0.0, 8.41, 19.11], [0.0, 8.41, 22.08], [2.1, 10.51, 22.08], [1.96, 10.45, 25.13], [0.03, 8.4, 25.02], [4.18, 8.16, 28.37], [2.05, 10.66, 28.32], [2.1, 14.88, 7.36], [0.0, 12.49, 7.19], [4.2, 12.7, 10.02], [2.1, 14.61, 10.14], [2.1, 14.71, 13.17], [0.0, 12.61, 13.17], [0.0, 12.61, 16.14], [2.1, 14.71, 16.14], [2.1, 14.71, 19.11], [0.0, 12.61, 19.11], [0.0, 12.61, 22.08], [2.1, 14.71, 22.08], [2.02, 14.77, 25.01], [0.06, 12.67, 25.2], [0.2, 12.87, 27.93], [2.15, 14.85, 27.92], [2.1, 19.08, 7.36], [0.0, 16.69, 7.19], [4.2, 16.91, 10.02], [2.1, 18.82, 10.14], [2.1, 18.92, 13.17], [0.0, 16.81, 13.17], [0.0, 16.81, 16.14], [2.1, 18.92, 16.14], [2.1, 18.92, 19.11], [0.0, 16.81, 19.11], [0.0, 16.81, 22.08], [2.1, 18.92, 22.08], [2.01, 18.89, 24.98], [0.04, 16.81, 25.02], [0.07, 16.95, 27.98], [2.12, 18.84, 27.84], [2.02, 10.49, 43.21], [4.12, 8.15, 42.12], [2.02, 5.88, 41.91], [4.12, 5.16, 39.89], [2.02, 7.55, 39.99], [2.02, 5.9, 37.96], [4.12, 8.12, 37.78], [2.02, 9.87, 36.41], [2.02, 6.41, 35.08], [4.12, 8.63, 34.89], [2.02, 9.35, 32.91], [4.13, 6.98, 32.94], [4.11, 8.61, 30.97], [2.02, 6.41, 30.88], [2.02, 21.0, 43.21], [4.12, 18.66, 42.12], [2.02, 16.39, 41.91], [4.12, 15.66, 39.89], [2.02, 18.06, 39.99], [2.02, 16.41, 37.96], [4.12, 18.63, 37.78], [2.02, 20.38, 36.41], [2.02, 16.89, 35.02], [4.12, 19.08, 34.82], [2.03, 19.81, 32.8], [4.14, 17.47, 32.75], [4.14, 19.14, 30.84], [2.05, 17.0, 30.46], [4.12, 15.74, 43.21], [2.02, 13.41, 42.12], [4.12, 11.14, 41.91], [2.02, 10.41, 39.89], [4.12, 12.81, 39.99], [4.12, 11.15, 37.96], [2.02, 13.37, 37.78], [4.12, 15.12, 36.41], [4.11, 11.67, 35.04], [2.01, 13.87, 34.83], [4.1, 14.57, 32.78], [2.0, 12.22, 32.83], [1.98, 13.85, 30.84], [4.09, 11.65, 30.56], [4.12, 5.24, 43.21], [2.02, 2.9, 42.12], [4.12, 0.63, 41.91], [2.02, 20.92, 39.89], [4.12, 2.3, 39.99], [4.12, 0.65, 37.96], [2.02, 2.86, 37.78], [4.12, 4.61, 36.41], [4.13, 1.09, 35.03], [2.02, 3.29, 34.92], [4.13, 4.1, 33.07], [2.04, 1.66, 32.8], [2.03, 3.52, 31.16], [4.14, 1.26, 30.51]], "relaxed_positions_A": [[2.1, 2.27, 7.36], [0.0, 20.9, 7.19], [4.2, 0.09, 10.02], [2.1, 2.0, 10.14], [2.1, 2.1, 13.17], [0.0, 0.0, 13.17], [0.0, 0.0, 16.14], [2.1, 2.1, 16.14], [2.1, 2.1, 19.11], [0.0, 0.0, 19.11], [0.0, 0.0, 22.08], [2.1, 2.1, 22.08], [2.11, 2.33, 24.99], [-0.0, 20.97, 25.07], [0.08, 21.0, 27.77], [2.09, 1.88, 28.06], [2.1, 6.47, 7.36], [0.0, 4.08, 7.19], [4.2, 4.3, 10.02], [2.1, 6.2, 10.14], [2.1, 6.31, 13.17], [0.0, 4.2, 13.17], [0.0, 4.2, 16.14], [2.1, 6.31, 16.14], [2.1, 6.31, 19.11], [0.0, 4.2, 19.11], [0.0, 4.2, 22.08], [2.1, 6.31, 22.08], [2.11, 6.51, 25.0], [-0.01, 4.2, 25.03], [4.14, 4.16, 29.83], [2.05, 6.23, 27.93], [2.1, 10.68, 7.36], [0.0, 8.29, 7.19], [4.2, 8.5, 10.02], [2.1, 10.41, 10.14], [2.1, 10.51, 13.17], [0.0, 8.41, 13.17], [0.0, 8.41, 16.14], [2.1, 10.51, 16.14], [2.1, 10.51, 19.11], [0.0, 8.41, 19.11], [0.0, 8.41, 22.08], [2.1, 10.51, 22.08], [2.12, 10.62, 25.44], [-0.01, 8.43, 25.01], [4.15, 8.09, 28.4], [2.05, 10.59, 28.3], [2.1, 14.88, 7.36], [0.0, 12.49, 7.19], [4.2, 12.7, 10.02], [2.1, 14.61, 10.14], [2.1, 14.71, 13.17], [0.0, 12.61, 13.17], [0.0, 12.61, 16.14], [2.1, 14.71, 16.14], [2.1, 14.71, 19.11], [0.0, 12.61, 19.11], [0.0, 12.61, 22.08], [2.1, 14.71, 22.08], [2.13, 14.86, 25.03], [0.01, 12.61, 25.28], [0.22, 13.04, 28.02], [2.18, 14.9, 27.88], [2.1, 19.08, 7.36], [0.0, 16.69, 7.19], [4.2, 16.91, 10.02], [2.1, 18.82, 10.14], [2.1, 18.92, 13.17], [0.0, 16.81, 13.17], [0.0, 16.81, 16.14], [2.1, 18.92, 16.14], [2.1, 18.92, 19.11], [0.0, 16.81, 19.11], [0.0, 16.81, 22.08], [2.1, 18.92, 22.08], [2.12, 18.98, 25.01], [0.0, 16.81, 25.03], [0.06, 17.11, 27.97], [2.12, 18.9, 27.88], [2.01, 10.4, 43.22], [4.11, 8.06, 42.14], [2.02, 5.79, 41.92], [4.12, 5.06, 39.9], [2.02, 7.46, 40.01], [2.02, 5.81, 37.97], [4.12, 8.03, 37.79], [2.02, 9.78, 36.42], [2.02, 6.36, 35.09], [4.12, 8.58, 34.9], [2.02, 9.31, 32.94], [4.12, 6.96, 32.96], [4.12, 8.56, 30.98], [2.02, 6.37, 30.89], [2.01, 20.91, 43.22], [4.11, 18.57, 42.14], [2.02, 16.3, 41.92], [4.12, 15.57, 39.9], [2.02, 17.97, 40.01], [2.02, 16.32, 37.97], [4.12, 18.54, 37.79], [2.02, 20.29, 36.42], [2.02, 16.84, 35.05], [4.13, 19.04, 34.83], [2.04, 19.74, 32.82], [4.14, 17.41, 32.76], [4.15, 19.04, 30.83], [2.06, 16.92, 30.47], [4.12, 15.65, 43.22], [2.01, 13.32, 42.14], [4.12, 11.05, 41.92], [2.02, 10.32, 39.9], [4.12, 12.72, 40.01], [4.12, 11.06, 37.97], [2.02, 13.28, 37.79], [4.12, 15.03, 36.42], [4.11, 11.61, 35.08], [2.0, 13.8, 34.84], [4.09, 14.52, 32.83], [1.98, 12.18, 32.82], [1.97, 13.75, 30.83], [4.08, 11.58, 30.52], [4.12, 5.15, 43.22], [2.01, 2.81, 42.14], [4.12, 0.54, 41.92], [2.02, 20.83, 39.9], [4.12, 2.21, 40.01], [4.12, 0.55, 37.97], [2.02, 2.77, 37.79], [4.12, 4.52, 36.42], [4.13, 1.06, 35.06], [2.02, 3.25, 34.95], [4.13, 4.07, 33.08], [2.03, 1.62, 32.81], [2.03, 3.48, 31.21], [4.14, 1.23, 30.49]], "largest_force_eV_per_A": 0.052}, "notes_on_the_results": {"warnings": ["The Fermi level has reached r²SCAN's own valence band, whose carriers hold it back, so the barriers are less sure. The edges are read just behind the relaxed atoms.", "The joined cell has rearranged, moving an atom of Ge in GeTe by 1.8 Å, and another search could end elsewhere."]}, "run_times": ["structure search with the learned potential PET-MAD and D3 (136 atoms): 239 s on 16 vCPUs (AMD EPYC).", "r²SCAN+rVV10 potentials and edges of a bulk crystal in our DFT code (2 atoms): 3 s on 16 vCPUs (AMD EPYC).", "HSE06 band edges of a bulk crystal in our DFT code (2 atoms): 5 s on 16 vCPUs (AMD EPYC).", "r²SCAN+rVV10 relaxation of a slab in our DFT code, 7 runs (56 to 136 atoms): 45 to 1,805 s each on 16 vCPUs (AMD EPYC, Intel Xeon).", "r²SCAN+rVV10 single point of a slab in our DFT code, 3 runs (136 atoms): 203 to 408 s each on 60 vCPUs (Intel Xeon).", "r²SCAN+rVV10 single point of a slab in our DFT code, 4 runs (56 to 80 atoms): 38 to 229 s each on 16 vCPUs (Intel Xeon)."]}